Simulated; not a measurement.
{"property": "how strain changes a point defect's energies", "host": "crystalline InGaZnO4 with Ga and Zn ordered", "formula": "InGaZnO4", "defect": "N on a site of O paired with W on a site of In", "symbol": "N_O–W_In", "method": "Plane-wave PAW DFT, in a supercell of 168 sites with one k-point away from Γ, Gaussian smearing of 0.01 eV and no symmetry, at 0 K and without vibrations, dispersion or spin–orbit coupling. Each charge starts from its own lowest site, structure and spin, which a search of many sites, rebonded shapes and random moves had found in r²SCAN and HSE06, without strain and with an older build. HSE06 relaxed the atoms to 0.005 eV/Å without strain, and to 0.01 at each strain of the series. DD-r²SCAN and r²SCAN each moved the atoms again, without strain. Each method has its own lattice and elastic constants, and its cutoff's middle is 510 eV in HSE06, 570 eV in DD-r²SCAN and 570 eV in r²SCAN. DD-r²SCAN is a dielectric-dependent global hybrid on r²SCAN, whose 24.7% of exact exchange is the inverse of r²SCAN's optical permittivity. Each relaxed cell was searched for lower electronic states, with an open shell's net spin held. A strained one starts from the unstrained structure and magnetic order, so another form may come lower under strain. Dipoles come from the stress less the perfect supercell's, averaged over the defect's own symmetry. Charged formation energies have Kumagai and Oba's correction, with r²SCAN's static permittivity and its slope in the strain. Their dipoles take the band edge's own slope, in place of the program's estimated offset.", "known_error": "Against measurements, and as a share of their mean size, HSE06 missed the volumes of 12 dopants in Si, Ge, GaAs and diamond by 20% on average, the pressure shifts of 16 levels in Si, Ge, GaAs and InP by 19%, and the traceless dipoles of 6 defects in Si and diamond by 26%, with every clear sign right. Most of those levels' shifts are largely the band's own. No other host was checked, and so no oxide or nitride.", "definitions": "Strain and stress are positive in tension. The conventional cell's a lies along x and its b in the plane of x and y, and tensors are listed as xx, yy, zz, yz, xz and xy. The elastic dipole is minus the formation energy's slope in the strain, with the atoms' chemical potentials fixed. The relaxation volume is that energy's slope in the pressure, where 1 Å³ is 6.24 meV/GPa. It's the crystal's change of volume at a fixed number of sites. An atom's listed neighbours are only its nearest, and may leave out bonds that are over about a tenth longer. A charged defect's values depend on where its electrons go, and have the Fermi level tied to the valence band's top unless they name the conduction band. Where a strain splits either edge, dipoles and slopes take its mean, while the series takes the highest valence state and the lowest conduction one. Under biaxial strain the crystal is a film on the named plane with a free face, and under uniaxial stress a bar along the named direction with free sides, both by linear elasticity. The values hold only for the printed form and its copies under the host's symmetry. Any form on an unlike site or along an unlike bond wasn't strained, though it can lie close in energy and have slopes of the other sign.", "notes": ["By the search it can also take the charge +5 and +7, at which it wasn't strained.", "All the methods share a supercell and k-point that needn't have the host's symmetry. Where an unpaired electron has nearly equal orbitals to choose from, that can pick one or turn the dipole."], "host_crystal": {"space_group": "P2/m", "a_b_c_Å": {"HSE06": [5.751, 3.292, 8.862], "DD-r²SCAN": [5.718, 3.272, 8.774], "r²SCAN": [5.758, 3.296, 8.828]}, "β_in_HSE06_degrees": 103.1, "volume_per_atom_Å3": {"HSE06": 11.67, "DD-r²SCAN": 11.42, "r²SCAN": 11.65}, "bulk_modulus_GPa": {"HSE06": 171, "DD-r²SCAN": 189, "r²SCAN": 176}, "elastic_constants_in_HSE06_GPa": {"C11": 278, "C12": 146, "C13": 133, "C15": 8, "C22": 283, "C23": 132, "C25": -10, "C33": 206, "C35": 2, "C44": 73, "C46": -11, "C55": 71, "C66": 66}, "band_gap_eV": {"HSE06": 3.03, "DD-r²SCAN": 4.2, "r²SCAN": 1.79}, "gap_under_pressure_meV_per_GPa": {"HSE06": 23.1, "DD-r²SCAN": 23.0, "r²SCAN": 19.7}, "dipole_to_add_per_unit_charge_for_the_conduction_band_in_HSE06_eV": [6.1, 8.3, 1.0, 0.0, 0.0, 0.0]}, "states": [{"charge": 2, "net_spin_μB": 0, "structure_in_HSE06": {"point_group_within_0.1_Å": "m", "in_words": "One W has 1 N at 1.78 Å, 4 O at 1.94 to 1.97 Å and 1 O at 2.38 Å, and lies 0.24 Å from a site of In, which in the perfect crystal has 6 neighbours at a mean 2.19 Å. One N has 1 W at 1.78 Å and 1 Ga at 2.07 Å, and lies 0.29 Å from a site of O, which in the perfect crystal has 4 neighbours at a mean 2.15 Å.", "nearest_atoms_Å": ["W -0.73 0.00 0.51", "N 0.73 0.00 -0.50", "O -1.78 -1.41 -0.31", "O -1.78 1.41 -0.31", "O -0.07 -1.44 1.68", "O -0.07 1.43 1.68", "Ga 1.00 0.00 -2.55", "O -2.74 0.00 1.77"]}, "Bader_charges_and_volumes_in_HSE06": "W +3.03 e and 9.3 Å³; N -1.40 e and 13.8 Å³; the perfect host's Ga +1.99 e and 8.0 Å³; the perfect host's In +1.98 e and 11.6 Å³; the perfect host's O -1.33 e and 13.1 Å³; the perfect host's Zn +1.35 e and 9.8 Å³", "elastic_dipole_eV": {"HSE06": [-0.9, -5.9, 13.1, 0.0, -0.9, 0.0], "DD-r²SCAN": [-0.8, -5.7, 13.2, 0.0, -1.1, 0.0], "r²SCAN": [-0.3, -5.0, 13.2, 0.0, -1.6, 0.0]}, "relaxation_volume_Å3": {"HSE06": 4.9, "DD-r²SCAN": 4.2, "r²SCAN": 4.4}, "relaxation_volume_with_the_Fermi_level_at_the_conduction_band_Å3": {"HSE06": 12.3, "DD-r²SCAN": 11.5, "r²SCAN": 10.7}, "slopes_of_the_formation_energy": {"meV_per_%_of_biaxial_strain": {"(0 0 1)": {"HSE06": 237, "DD-r²SCAN": 228, "r²SCAN": 217}}, "meV_per_%_of_strain_under_uniaxial_stress": {"[1 0 0]": {"HSE06": 47, "DD-r²SCAN": 40, "r²SCAN": 38}}}}, {"charge": 1, "net_spin_μB": 1, "structure_in_HSE06": {"point_group_within_0.04_Å": "m", "in_words": "One W has 1 N at 1.80 Å, 4 O at 2.03 to 2.05 Å and 1 O at 2.33 Å, and lies 0.23 Å from a site of In, which in the perfect crystal has 6 neighbours at a mean 2.19 Å. One N has 1 W at 1.80 Å and 1 Ga at 2.04 Å, and lies 0.25 Å from a site of O, which in the perfect crystal has 4 neighbours at a mean 2.15 Å. The largest moments, in μB, are 0.80 on W.", "nearest_atoms_Å": ["W -0.75 0.00 0.51", "N 0.75 0.00 -0.50", "O -1.81 -1.51 -0.33", "O -1.81 1.51 -0.33", "Ga 0.97 0.00 -2.53", "O -0.07 1.56 1.65", "O -0.07 -1.56 1.65", "O -2.72 0.00 1.74"]}, "Bader_charges_and_volumes_in_HSE06": "W +2.70 e and 10.5 Å³; N -1.47 e and 13.9 Å³", "elastic_dipole_eV": {"HSE06": [-4.0, -3.9, 5.0, 0.0, -0.6, 0.0], "DD-r²SCAN": [-3.9, -3.5, 5.1, 0.0, -0.6, 0.0], "r²SCAN": [-3.4, -3.0, 5.1, 0.0, -1.0, 0.0]}, "relaxation_volume_Å3": {"HSE06": 0.7, "DD-r²SCAN": 0.5, "r²SCAN": 0.6}, "relaxation_volume_with_the_Fermi_level_at_the_conduction_band_Å3": {"HSE06": 4.4, "DD-r²SCAN": 4.2, "r²SCAN": 3.8}, "slopes_of_the_formation_energy": {"meV_per_%_of_biaxial_strain": {"(0 0 1)": {"HSE06": 144, "DD-r²SCAN": 137, "r²SCAN": 128}}, "meV_per_%_of_strain_under_uniaxial_stress": {"[1 0 0]": {"HSE06": 49, "DD-r²SCAN": 47, "r²SCAN": 43}}}}], "levels": [{"transition": "(+2/+1)", "above_the_valence_band_eV": {"HSE06": 2.5, "DD-r²SCAN": 2.88, "r²SCAN": 1.65}, "growth_of_its_distance_from_the_valence_band_meV_per_GPa": {"HSE06": -26, "DD-r²SCAN": -23, "r²SCAN": -24}, "growth_of_its_distance_from_the_conduction_band_meV_per_GPa": {"HSE06": 49, "DD-r²SCAN": 46, "r²SCAN": 43}}], "agreement_of_the_methods": "Each of the defect's volumes and slopes has 3 methods. Of the 9 that aren't close to zero, they agree on every sign, and their range is a median 13% of the largest size. They agree on the order of the charges' volumes.", "series_in_HSE06": {"hydrostatic_pressure": {"volume_change_%": [-1.5, 0.0, 1.5], "pressure_GPa": [2.68, 0.0, -2.45], "band_gap_eV": [3.092, 3.032, 2.974], "charge_+2": {"change_in_formation_energy_meV": [77, 0, -84], "the_same_at_the_conduction_band_meV": [196, 0, -201], "mean_distance_from_W_to_its_1_nearest_N_Å": [1.778, 1.776, 1.772], "mean_distance_from_N_to_its_1_nearest_W_Å": [1.778, 1.776, 1.772]}, "charge_+1": {"change_in_formation_energy_meV": [10, 0, -14], "the_same_at_the_conduction_band_meV": [69, 0, -72], "mean_distance_from_W_to_its_1_nearest_N_Å": [1.801, 1.799, 1.795], "mean_distance_from_N_to_its_1_nearest_W_Å": [1.801, 1.799, 1.795]}, "(+2/+1)_above_the_valence_band_eV": [2.43, 2.498, 2.568]}, "biaxial_strain_on_(0 0 1)": {"strain_%": [-2.0, -1.0, 0.0, 1.0, 2.0], "stress_GPa": [-5.47, -2.64, 0.0, 2.47, 4.77], "volume_change_per_unit_strain": 0.71, "band_gap_eV": [3.303, 3.166, 3.032, 2.904, 2.783], "rise_of_the_valence_top_beyond_its_mean_slope_meV": [0, 0, 0, -1, -5], "charge_+2": {"change_in_formation_energy_meV": [-460, -238, 0, 240, 475], "the_same_at_the_conduction_band_meV": [81, 30, 0, -17, -24], "mean_distance_from_W_to_its_1_nearest_N_Å": [1.776, 1.776, 1.776, 1.775, 1.773], "mean_distance_from_N_to_its_1_nearest_W_Å": [1.776, 1.776, 1.776, 1.775, 1.773]}, "charge_+1": {"change_in_formation_energy_meV": [-276, -142, 0, 145, 290], "the_same_at_the_conduction_band_meV": [-6, -8, 0, 17, 41], "mean_distance_from_W_to_its_1_nearest_N_Å": [1.798, 1.799, 1.799, 1.798, 1.797], "mean_distance_from_N_to_its_1_nearest_W_Å": [1.798, 1.799, 1.799, 1.798, 1.797]}, "(+2/+1)_above_the_valence_band_eV": [2.681, 2.593, 2.498, 2.403, 2.313]}, "uniaxial_stress_along_[1 0 0]": {"strain_%": [-1.0, 0.0, 1.0], "stress_GPa": [-1.73, 0.0, 1.7], "volume_change_per_unit_strain": 0.24, "band_gap_eV": [3.063, 3.032, 3.002], "charge_+2": {"change_in_formation_energy_meV": [-51, 0, 48], "the_same_at_the_conduction_band_meV": [10, 0, -13], "mean_distance_from_W_to_its_1_nearest_N_Å": [1.774, 1.776, 1.779], "mean_distance_from_N_to_its_1_nearest_W_Å": [1.774, 1.776, 1.779]}, "charge_+1": {"change_in_formation_energy_meV": [-51, 0, 48], "the_same_at_the_conduction_band_meV": [-20, 0, 18], "mean_distance_from_W_to_its_1_nearest_N_Å": [1.797, 1.799, 1.8], "mean_distance_from_N_to_its_1_nearest_W_Å": [1.797, 1.799, 1.8]}, "(+2/+1)_above_the_valence_band_eV": [2.498, 2.498, 2.498]}}, "run_times": ["HSE06 relaxation and search for lower states of the perfect supercell, in the DFT code (168 atoms): 39 s on one H100.", "HSE06 relaxation and search for lower states, in the DFT code, 2 runs (168 atoms): 37 to 39 s each on one H200.", "HSE06 relaxations and searches for lower states under strain of the perfect supercell, in the DFT code, 3 runs (168 atoms): 62 to 110 s each on one H200.", "HSE06 relaxations and searches for lower states under strain, in the DFT code, 2 runs (168 atoms): 259 to 295 s each on one H200.", "DD-r²SCAN relaxation and search for lower states of the perfect supercell, in the DFT code (168 atoms): 48 s on one H200.", "DD-r²SCAN relaxation and search for lower states, in the DFT code, 2 runs (168 atoms): 52 to 66 s each on one H200.", "r²SCAN relaxation and search for lower states of the perfect supercell, in the DFT code (168 atoms): 88 s on 16 vCPUs (AMD EPYC).", "r²SCAN relaxation and search for lower states, in the DFT code, 2 runs (168 atoms): 176 to 201 s each on 16 vCPUs (AMD EPYC, Intel Xeon)."]}